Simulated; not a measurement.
{"material": "Pm-3m HoTl(110) on P4/nmm TmOI(001)", "family": "metals on semiconductors and insulators", "design": {"substrate": "TmOI", "film": "HoTl", "fit": 1}, "method": "One abrupt interface between two stoichiometric slabs in vacuum, at 0 K, with the film strained to the substrate. Indices are on the axes of each space group's standard setting. Each crystal was relaxed beforehand in r²SCAN+rVV10 in VASP. The learned potential PET-MAD ranked its faces and endings, and with D3 chose the arrangement, and but for magnetic metals and some other magnets set the film's thinning and inner displacements and each slab's far face, which DFT holds as they are. r²SCAN+rVV10 in our DFT code (PAW, 480 eV, dipole correction) relaxed up to 6 Å on each side of the interface, and the same atoms of each slab alone, for up to three pairs of endings. The values are those of the pair with the highest work of separation less the cost of its two cuts, which is the potential's less what the bare slabs gain in DFT. Band edges are those of the unstrained bulk crystals in HSE06, plus any spin–orbit shift from r²SCAN in VASP, lined up by the atoms' potentials in each slab's middle, and followed to the interface along any field there.", "check_against_measurements": {"summary": "The barriers were compared with published measurements on 249 pairs, whatever face was measured and with a pair's two barriers related by its measured gap, and were 0.45 eV off for electrons and 0.53 for holes (root mean square), with the largest misses on wide gaps. Their differences between two substrates under one metal beat predicting none, though for electrons only narrowly without the gaps of over 5 eV, but those between two metals on one substrate didn't: they were 0.44 eV off against 0.38, though 70% of those measured at 0.2 eV or more had the right sign. The works were compared with those of 62 pairs, mostly from liquid drops on ceramics or glass and then raised by 28% (the median by which the solid metals' calculated surface energies exceed their liquids' measured surface tensions), and were 0.76 J/m² too high on average, most of all on nitrides, SiC and diamond, and their differences were worse than predicting none (1.04 against 0.54 J/m²). The dipole is unchecked. Where two metals' barriers were calculated to differ by 0.65 eV or more, the measured difference was typically a third of that, so a ranking of metals is the calculation's, and may not hold in real contacts. The 25 electron barriers that were calculated at 0.6 eV or less, with 1.5 eV or more for holes, were 0.5 eV too low on average. About a fifth of the library was added after this comparison: most of its magnets, ordered alloys and semimetals, every crystal of over 24 atoms, and those with Pr, Nd or a noble gas. Eleven electron barriers with those metals, seven of them Cr's, were then 0.77 eV off, or 0.43 without Cr on BN, which was 2.2 eV too low. Three more were stopped unfinished.", "properties": {"electron barrier": {"bar": "missed, with an error in a change of substrate of 0.63 eV, against a bar of 0.40 and 1.31 for predicting no change", "least_change_taken_as_resolved": "0.65 eV"}, "hole barrier": {"bar": "missed, with an error in a change of substrate of 0.80 eV, against a bar of 0.40 and 1.71 for predicting no change", "least_change_taken_as_resolved": "0.8 eV"}}, "failed": {"a barrier's change between two metals on one substrate": "an error of 0.44 eV, against a bar of 0.40 and 0.38 for predicting no change", "work of separation": "an error in a change of 1.04 J/m², against a bar of 0.45 and 0.54 for predicting no change"}}, "known_limit": "Against measurements of liquid metals on crystals with a gap, this method's works of separation did worse than predicting no change. They are those of ideal, clean faces, and can be many times the measured ones, above all on diamond, SiC and nitrides. Where our DFT code holds a lanthanide's 4f shell in the core, it uses pslibrary's PAW files with an added f projector. That projector was set by agreement with VASP, so a repeat in VASP isn't wholly independent.", "warnings": ["The 4f electrons of Ho and Tm are held in the core, as for a trivalent atom, by pslibrary's PAW files with an added f projector that was set by agreement with VASP.", "Nothing tests how far the two crystals would react in time, or whether this interface could be grown. Other faces, endings or oxygen contents can give very different values."], "substrate": {"formula": "TmOI", "space_group": "P4/nmm", "lattice_lengths_A": [3.853, 3.853, 9.14], "face": "(001)", "cells_in_the_ending": 1, "outer_planes_before_relaxing": "I, Tm at 1.9 Å, O₂ at 3.0 Å", "on_the_relaxed_bare_face": "each element's outermost atom lies at a depth of 0.0 Å for I, 1.9 Å for Tm and 2.9 Å for O", "hse06_gap_eV": 4.01, "r2scan_rvv10_gap_without_spin_orbit_coupling_eV": 3.72, "spin_orbit_coupling_included": true, "bare_ionisation_energy_eV": 6.48, "bare_electron_affinity_eV": 2.47}, "film": {"formula": "HoTl", "space_group": "Pm-3m", "lattice_lengths_A": [3.731, 3.731, 3.731], "face": "(110)", "cells_in_the_ending": 1, "outer_planes_before_relaxing": "HoTl, HoTl at 2.6 Å", "on_the_relaxed_bare_face": "each element's outermost atom lies at a depth of 0.0 Å for Tl and 0.1 Å for Ho", "note": "The lattice lengths are the unstrained crystal's, and the bare levels the strained film's.", "bare_work_function_eV": 3.81}, "fit": "3 cells of HoTl(110) on 4 of TmOI(001), with [1-10] along [110], in 59.4 Å² and 78 atoms; the film is strained by +3.3% and −2.6% in the plane and +0.6% along its normal", "values": {"electron_barrier_eV": 0.55, "hole_barrier_eV": 3.46, "work_of_separation_J_per_m2": 0.27, "shortest_distance_across_A": 3.59, "interface_dipole_eV": 0.79}, "standard_errors": {}, "definitions": {"electron_barrier_eV": "The substrate's conduction edge less the Fermi level.", "hole_barrier_eV": "The Fermi level less the substrate's valence edge.", "work_of_separation_J_per_m2": "The energy to part the interface into two relaxed slabs, with the film still strained.", "shortest_distance_across_A": "The shortest distance between an atom of the substrate and one of the film.", "interface_dipole_eV": "How far joining raises the film's levels against the substrate's, from where a common vacuum level puts them."}, "search": ["the learned potential PET-MAD, with D3's dispersion, relaxed 32 placings, and has a work of separation of 0.49 J/m² for this one", "TmOI ends, before relaxing and in one cell of its face, in I, Tm at 1.9 Å, O₂ at 3.0 Å", "HoTl ends, before relaxing and in one cell of its face, in HoTl, HoTl at 2.6 Å", "the potential has no spin, and was given Y in place of Tm and Y in place of Ho"], "other_endings": [], "bonding": "shortest distance across 3.59 Å (Ho–I, the film's atom first); contacts within 1.17 times their covalent radii and 0.7 Å of both atoms' shortest: Ho–I 5.1 per nm² at 3.59–3.76 Å", "structure": {"cell_A": [[3.853, 3.853, 0.0], [-7.705, 7.705, 0.0], [0.0, 0.0, 43.2]], "symbols": "I Tm O O Tm I I Tm O O Tm I I Tm O O Tm I I Tm O O Tm I I Tm O O Tm I I Tm O O Tm I I Tm O O Tm I I Tm O O Tm I Ho Tl Ho Tl Ho Tl Ho Tl Ho Tl Ho Tl Ho Tl Ho Tl Ho Tl Ho Tl Ho Tl Ho Tl Ho Tl Ho Tl Ho Tl", "substrate_atoms": 48, "positions_from_the_learned_potential_A": [[-1.93, 3.85, 6.88], [-3.85, 5.78, 8.8], [0.0, 7.7, 9.91], [-1.93, 5.78, 9.91], [-1.93, 3.85, 11.03], [-3.85, 5.78, 12.92], [-1.93, 3.85, 16.16], [-3.85, 5.79, 18.02], [-3.85, 3.86, 19.16], [-1.93, 5.78, 19.18], [-1.94, 3.85, 20.24], [-3.9, 5.72, 22.32], [-1.93, 7.7, 6.88], [-3.85, 9.63, 8.8], [-3.85, 7.7, 9.91], [-1.93, 9.63, 9.91], [-1.93, 7.71, 11.03], [-3.85, 9.63, 12.92], [-1.93, 7.71, 16.16], [-3.86, 9.63, 18.03], [-3.86, 7.7, 19.18], [-5.78, 5.78, 19.16], [-1.92, 7.71, 20.24], [-3.79, 9.62, 22.2], [-5.78, 7.7, 6.88], [0.0, 1.92, 8.8], [-3.85, 11.56, 9.91], [-5.78, 9.63, 9.91], [-5.78, 7.71, 11.03], [0.0, 1.93, 12.92], [-5.78, 7.71, 16.16], [0.0, 1.93, 18.03], [-0.0, 0.0, 19.16], [1.93, 1.93, 19.19], [-5.79, 7.7, 20.24], [-0.03, 1.91, 22.27], [1.93, 3.85, 6.88], [0.0, 5.78, 8.8], [0.0, 3.85, 9.91], [1.93, 5.78, 9.91], [1.93, 3.85, 11.03], [0.0, 5.78, 12.92], [1.93, 3.85, 16.16], [-0.01, 5.78, 18.03], [0.0, 3.85, 19.19], [-1.93, 1.93, 19.16], [1.93, 3.87, 20.25], [-0.0, 5.85, 22.2], [-2.85, 9.67, 36.17], [-6.06, 9.03, 36.32], [-4.77, 7.75, 33.49], [-4.13, 10.97, 33.48], [-2.85, 9.67, 30.8], [-6.06, 9.02, 30.8], [-4.63, 7.86, 28.12], [-3.97, 11.05, 28.04], [-6.18, 6.31, 25.18], [-5.5, 9.63, 25.46], [2.29, 4.54, 36.17], [-0.92, 3.89, 36.32], [0.37, 2.61, 33.49], [1.01, 5.83, 33.48], [2.29, 4.53, 30.8], [-0.92, 3.89, 30.8], [0.51, 2.73, 28.21], [1.11, 5.97, 28.04], [-0.99, 1.23, 25.39], [-0.37, 4.41, 25.49], [-0.28, 7.1, 36.17], [-3.49, 6.46, 36.32], [-2.2, 5.18, 33.49], [-1.56, 8.4, 33.48], [-0.28, 7.1, 30.8], [-3.49, 6.46, 30.8], [-2.09, 5.32, 28.13], [-1.43, 8.51, 28.02], [-3.61, 3.77, 25.18], [-2.85, 7.09, 25.45]], "relaxed_positions_A": [[-1.93, 3.85, 6.88], [-3.85, 5.78, 8.8], [0.0, 7.7, 9.91], [-1.93, 5.78, 9.91], [-1.93, 3.85, 11.03], [-3.85, 5.78, 12.92], [-1.93, 3.85, 16.16], [-3.85, 5.78, 18.03], [-3.85, 3.86, 19.08], [-1.93, 5.78, 19.09], [-1.94, 3.85, 20.15], [-3.86, 5.75, 22.05], [-1.93, 7.7, 6.88], [-3.85, 9.63, 8.8], [-3.85, 7.7, 9.91], [-1.93, 9.63, 9.91], [-1.93, 7.71, 11.03], [-3.85, 9.63, 12.92], [-1.93, 7.71, 16.16], [-3.86, 9.63, 18.05], [-3.86, 7.7, 19.1], [-5.78, 5.78, 19.08], [-1.92, 7.71, 20.15], [-3.79, 9.62, 22.04], [-5.78, 7.7, 6.88], [0.0, 1.92, 8.8], [-3.85, 11.56, 9.91], [-5.78, 9.63, 9.91], [-5.78, 7.71, 11.03], [0.0, 1.93, 12.92], [-5.78, 7.71, 16.16], [0.01, 1.93, 18.05], [-0.0, 0.0, 19.1], [1.92, 1.93, 19.13], [-5.78, 7.69, 20.16], [-0.04, 1.9, 22.09], [1.93, 3.85, 6.88], [0.0, 5.78, 8.8], [0.0, 3.85, 9.91], [1.93, 5.78, 9.91], [1.93, 3.85, 11.03], [0.0, 5.78, 12.92], [1.93, 3.85, 16.16], [-0.0, 5.77, 18.04], [0.0, 3.85, 19.12], [-1.92, 1.93, 19.1], [1.93, 3.87, 20.17], [-0.01, 5.83, 22.01], [-2.62, 9.89, 36.14], [-5.83, 9.25, 36.29], [-4.54, 7.97, 33.46], [-3.9, 11.19, 33.46], [-2.62, 9.89, 30.78], [-5.83, 9.25, 30.78], [-4.6, 7.89, 28.13], [-3.96, 11.08, 28.07], [-6.28, 6.24, 25.36], [-5.57, 9.57, 25.47], [2.52, 4.76, 36.14], [-0.69, 4.11, 36.29], [0.59, 2.83, 33.46], [1.24, 6.05, 33.46], [2.52, 4.75, 30.78], [-0.69, 4.11, 30.78], [0.55, 2.77, 28.2], [1.15, 5.98, 28.08], [-1.08, 1.15, 25.44], [-0.41, 4.35, 25.5], [-0.05, 7.33, 36.14], [-3.26, 6.68, 36.29], [-1.97, 5.4, 33.46], [-1.33, 8.62, 33.46], [-0.05, 7.32, 30.78], [-3.26, 6.68, 30.78], [-2.05, 5.35, 28.15], [-1.41, 8.54, 28.04], [-3.68, 3.68, 25.36], [-2.91, 7.01, 25.46]], "largest_force_eV_per_A": 0.038}, "notes_on_the_results": {"warnings": ["In the slab of TmOI, the elements' potentials have shifted from the bulk's by amounts that differ by 0.31 eV, and their mean places its edges."]}, "run_times": ["structure search with the learned potential PET-MAD and D3 (78 atoms): 125 s on 16 vCPUs (AMD EPYC).", "r²SCAN+rVV10 potentials and edges of a bulk crystal in our DFT code (6 atoms): 6 s on 16 vCPUs (AMD EPYC).", "HSE06 band edges of a bulk crystal in our DFT code (6 atoms): 29 s on 16 vCPUs (AMD EPYC).", "r²SCAN+rVV10 relaxation of a slab in our DFT code, 3 runs (30 to 78 atoms): 39 to 308 s each on 16 vCPUs (AMD EPYC, Intel Xeon).", "r²SCAN+rVV10 single point of a slab in our DFT code, 3 runs (30 to 78 atoms): 30 to 198 s each on 16 vCPUs (AMD EPYC, Intel Xeon)."]}